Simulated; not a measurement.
{"formula": "La2YCuS5", "space_group": "Pnma", "property": "band gap", "method": {"name": "HSE06, without phonons or spin–orbit coupling, but for the values that name the coupling", "program": "dft", "known_error": "In our tests on 80 compounds of Cu or Ag, HSE06 missed the measured gap by 0.35 eV on average, and was usually too narrow."}, "structure": {"cell": {"a": 11.828, "b": 3.983, "c": 17.043}, "sites": [["La", "4c", 0.0253, 0.25, 0.1758], ["La", "4c", 0.3691, 0.25, 0.0997], ["Y", "4c", 0.3021, 0.25, 0.8648], ["Cu", "4c", 0.413, 0.25, 0.4993], ["S", "4c", 0.0111, 0.25, 0.6986], ["S", "4c", 0.0929, 0.25, 0.9278], ["S", "4c", 0.1139, 0.25, 0.4653], ["S", "4c", 0.2638, 0.25, 0.2705], ["S", "4c", 0.313, 0.25, 0.6128]], "relaxed_in": "r²SCAN", "starting_structure": "a guess, made by putting other elements into another crystal's structure, and relaxing or resizing it with learned potentials"}, "values": {"band_gap_eV": 1.52, "gap_type": "direct", "valence_top_at": "Γ", "conduction_bottom_at": "Γ", "least_direct_gap_eV": 1.52, "band_gap_with_spin_orbit_eV": 1.51}, "ground_state": {"method": "r²SCAN", "program": "dft", "energy_above_hull_meV_per_atom": 0, "band_gap_eV": 0.9, "magnetic_order": "none"}, "notes_on_the_results": {"notes": ["The gap with spin–orbit coupling is HSE06's, less the 0.01 eV that the coupling takes from the gap in r²SCAN on this structure."]}, "run_times": {"this_property": ["HSE06 single point with band energies (36 atoms, 10 k-points, bands at 3 k-points): 38 s on 32 vCPUs (AMD EPYC).", "r²SCAN+SOC single point with band energies (36 atoms, 20 k-points, with a search for the band edges over many further k-points): 65 s on 16 vCPUs (AMD EPYC).", "Together these used 38 vCPU-minutes.", "Of these, the runs added for a study of the band edges with spin–orbit coupling (methods run: r²SCAN+SOC) used 17 vCPU-minutes.", "A calculation may also rest on runs that weren't added for it."]}}